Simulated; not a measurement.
{"formula": "Y4Ir4Ga", "space_group": "C2/m", "property": "orbital make-up of the electronic states", "method": {"name": "r²SCAN, with Löwdin's projections of the states", "program": "our DFT code", "known_error": "In our tests on 61 crystals, our DFT code and VASP agreed within 0.05 eV on a centre and 1 point on a share nine times in ten, but another choice of orbitals often changes a share by 10 to 60% of itself, and typically moves a centre by 0.1 eV, or by 0.3 for an early metal's d and 0.7 for a metal's p."}, "notes": ["Our DFT code projects the states on free atoms' orbitals, made orthogonal by Löwdin's method, and our own script averages over energy, so counts and shares are approximate.", "A shell's centre is the mean energy of the middle 80% of its filled states, over all its element's atoms, and its marks are the means around their 10% and 90% points. Its count includes its share of the bonds, so a formally empty shell has one too.", "Energies are from the Fermi level, and states are counted down to −12 eV, or −17 for Y 4d, Ga 4s and Ga 4p. A shell may have gaps between its marks, so its centre is a mean and needn't be a level. Weight in a distant band can pull a mark far out, and the centre too.", "Densities of states are of both spins, and are converged to about 5%, except beside narrow peaks and in dips. Those at the Fermi level are averaged over about 0.1 eV, so beside a steep edge they take in its tail.", "The rest of the states lies in shells that aren't named, such as most elements' outer s, or in no orbital, as between the atoms. Most metals' empty p shells aren't projected on, so their neighbours' counts and shares take in part of that weight.", "The d shell of Y is wide enough to take in part of the neighbours' states, so its weight in the filled states and at the Fermi level can be too high.", "These states are calculated without spin–orbit coupling, which would split Ir 5d."], "structure": {"cell": {"a": 10.426, "b": 4.095, "c": 9.463, "beta": 111.13}, "sites": [["Y", "4i", 0.1089, 0, 0.3863], ["Y", "4i", 0.2461, 0, 0.8355], ["Ir", "4i", 0.39, 0, 0.3787], ["Ir", "4i", 0.458, 0, 0.1359], ["Ga", "2a", 0, 0, 0]], "relaxed_in": "r²SCAN", "starting_structure": "a guess, made by putting other elements into another crystal's structure, and relaxing or resizing it with learned potentials"}, "values": {"filled_shells": {"Y 4d": {"electrons_per_atom": 2.0, "centre_eV": -2.58, "lower_mark_eV": -4.8, "upper_mark_eV": -0.5}, "Ir 5d": {"electrons_per_atom": 8.1, "centre_eV": -2.74, "lower_mark_eV": -4.2, "upper_mark_eV": -1.1}, "Ga 4s": {"electrons_per_atom": 1.2, "centre_eV": -7.28, "lower_mark_eV": -8.5, "upper_mark_eV": -2.6}, "Ga 4p": {"electrons_per_atom": 2.2, "centre_eV": -3.5, "lower_mark_eV": -5.6, "upper_mark_eV": -1.0}}, "states_at_the_fermi_level_per_eV_per_atom": 0.52, "mean_states_per_eV_per_atom_in_ranges_from_the_fermi_level": {"−1.5 to 0 eV": 0.68, "−0.3 to 0 eV": 0.45, "0 to 0.3 eV": 0.6, "0 to 1.5 eV": 0.74}, "shares_at_the_fermi_level_percent": {"Y 4d": 46, "Ir 5d": 30, "Ga 4p": 6, "Ga 4s": 1, "the rest": 17}, "states_at_the_fermi_level_per_eV_per_atom_of_its_element": {"Y 4d": 0.53, "Ir 5d": 0.35, "Ga 4s": 0.058, "Ga 4p": 0.3}}, "ground_state": {"method": "r²SCAN", "program": "our DFT code", "energy_above_hull_meV_per_atom": 10, "magnetic_order": "none"}, "notes_on_the_results": {"notes": ["Within 1.5 eV of the Fermi level the density of states, per eV and atom and averaged over about 0.1 eV, is highest (1.01) at −1.05 eV. Within 1.5 eV of the Fermi level it is lowest (0.42) at −0.30 eV."]}, "run_times": {"this_property": ["Our DFT code, r²SCAN single point with density of states (9 atoms, 10×10×10 k-mesh, 18×18×18 k-mesh for the density of states): 2.4 min on 16 vCPUs (AMD EPYC)."]}}